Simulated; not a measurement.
{"title": "A molecule breaks one of a surface atom's bonds (the etchant: FNO; the proton's relay: none; the surface: amorphous Si₃N₄ with 4.3 F and 4.3 NH per nm²; the site: 2; the bond: to *N (a back bond); the atom's end groups: F₂; the atom's bonds to the solid: 2; the earlier steps: 1 × HF)", "sort": "a molecule breaks one of a surface atom's bonds", "series": [{"series": "A molecule breaks one of a surface atom's bonds (the proton's relay: none; the surface: amorphous Si₃N₄ with 4.3 F and 4.3 NH per nm²; the site: 2; the bond: to *N (a back bond); the atom's end groups: F₂; the atom's bonds to the solid: 2; the earlier steps: 1 × HF)", "what_changes": "the etchant", "here": "FNO"}, {"series": "A molecule breaks one of a surface atom's bonds (the etchant: FNO; the proton's relay: none; the atom's end groups: F₂; the atom's bonds to the solid: 2; the earlier steps: 1 × HF; the kind of bond: one to the solid)", "what_changes": "the surface and its site", "here": "amorphous Si₃N₄ with 4.3 F and 4.3 NH per nm²; site 2; (*N)₂SiF₂; bond to *N (a back bond)"}, {"series": "A molecule breaks one of a surface atom's bonds (the etchant: FNO; the proton's relay: none; the surface: amorphous Si₃N₄ with 4.3 F and 4.3 NH per nm²; the site: 2; the atom's end groups at first: F; the kind of bond: one to the solid; the earlier steps' gas: HF)", "what_changes": "the number of earlier steps on that atom", "here": "1, (*N)₂SiF₂, bond to *N (a back bond)"}], "method": "The structures were to be converged with r²SCAN+rVV10 on a slab, in VASP 6.6.1, after any search for them with a learned potential.", "no_result": "The potential found no product of an earlier step that holds together. ", "run_times": ["search for the lowest product with the learned potential PET-MAD and D3(BJ), 2 runs (97 atoms): 354 to 442 s each on 16 vCPUs (AMD EPYC, Intel Xeon)."]}